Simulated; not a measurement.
{"property": "how strain changes a point defect's energies", "host": "polar Hf0.5Zr0.5O2 with its cations ordered", "formula": "HfZrO4", "defect": "F on a site of O", "symbol": "F_O", "method": "Plane-wave PAW DFT, in a supercell of 144 sites with one k-point away from Γ, Gaussian smearing of 0.01 eV and no symmetry, at 0 K and without vibrations, dispersion or spin–orbit coupling. Each charge starts from its own lowest site, structure and spin, which a search of many sites, rebonded shapes and random moves had found in r²SCAN and HSE06, without strain and with an older build. HSE06 relaxed the atoms to 0.005 eV/Å without strain, and to 0.01 at each strain of the series. DD-r²SCAN and r²SCAN each moved the atoms again, without strain. Each method has its own lattice and elastic constants, and its cutoff's middle is 510 eV in HSE06, 570 eV in DD-r²SCAN and 570 eV in r²SCAN. DD-r²SCAN is a dielectric-dependent global hybrid on r²SCAN, whose 20.5% of exact exchange is the inverse of r²SCAN's optical permittivity. Each relaxed cell was searched for lower electronic states, with an open shell's net spin held. A strained one starts from the unstrained structure and magnetic order, so another form may come lower under strain. Dipoles come from the stress less the perfect supercell's, averaged over the defect's own symmetry. Charged formation energies have Kumagai and Oba's correction, with r²SCAN's static permittivity and its slope in the strain. Their dipoles take the band edge's own slope, in place of the program's estimated offset.", "known_error": "Against measurements, and as a share of their mean size, HSE06 missed the volumes of 12 dopants in Si, Ge, GaAs and diamond by 20% on average, the pressure shifts of 16 levels in Si, Ge, GaAs and InP by 19%, and the traceless dipoles of 6 defects in Si and diamond by 26%, with every clear sign right. Most of those levels' shifts are largely the band's own. No other host was checked, and so no oxide or nitride.", "definitions": "Strain and stress are positive in tension. The conventional cell's a lies along x and its b in the plane of x and y, and tensors are listed as xx, yy, zz, yz, xz and xy. The elastic dipole is minus the formation energy's slope in the strain, with the atoms' chemical potentials fixed. The relaxation volume is that energy's slope in the pressure, where 1 Å³ is 6.24 meV/GPa. It's the crystal's change of volume at a fixed number of sites. An atom's listed neighbours are only its nearest, and may leave out bonds that are over about a tenth longer. A charged defect's values depend on where its electrons go, and have the Fermi level tied to the valence band's top unless they name the conduction band. Where a strain splits either edge, dipoles and slopes take its mean, while the series takes the highest valence state and the lowest conduction one. Under biaxial strain the crystal is a film on the named plane with a free face, and under uniaxial stress a bar along the named direction with free sides, both by linear elasticity. The values hold only for the printed form and its copies under the host's symmetry. Any form on an unlike site or along an unlike bond wasn't strained, though it can lie close in energy and have slopes of the other sign.", "notes": ["All the methods share a supercell and k-point that needn't have the host's symmetry. Where an unpaired electron has nearly equal orbitals to choose from, that can pick one or turn the dipole.", "At a biaxial strain of +1% in HSE06, the charge -1 may have changed its form, as an atom moved 0.30 Å and its energy is 21 meV lower than the stresses account for.", "At a biaxial strain of +2% in HSE06, the charge -1 may have changed its form, as an atom moved 0.34 Å."], "host_crystal": {"space_group": "Pc", "a_b_c_Å": {"HSE06": [5.256, 5.046, 5.072], "DD-r²SCAN": [5.242, 5.034, 5.059], "r²SCAN": [5.265, 5.051, 5.078]}, "β_in_HSE06_degrees": 90.2, "volume_per_atom_Å3": {"HSE06": 11.21, "DD-r²SCAN": 11.13, "r²SCAN": 11.25}, "bulk_modulus_GPa": {"HSE06": 215, "DD-r²SCAN": 227, "r²SCAN": 214}, "elastic_constants_in_HSE06_GPa": {"C11": 370, "C12": 141, "C13": 105, "C22": 415, "C23": 132, "C25": 3, "C33": 406, "C35": 3, "C44": 95, "C46": -2, "C55": 88, "C66": 130}, "band_gap_eV": {"HSE06": 5.63, "DD-r²SCAN": 6.36, "r²SCAN": 4.47}, "gap_under_pressure_meV_per_GPa": {"HSE06": 10.9, "DD-r²SCAN": 13.5, "r²SCAN": 13.0}, "dipole_to_add_per_unit_charge_for_the_conduction_band_in_HSE06_eV": [-0.3, 3.6, 4.3, 0.0, 0.6, 0.0]}, "states": [{"charge": 1, "net_spin_μB": 0, "structure_in_HSE06": {"point_group_within_0.1_Å": "1", "in_words": "One F has 2 Hf at 2.14 to 2.29 Å, 1 Zr at 2.31 Å and 1 O at 2.49 Å, and lies on a site of O, which in the perfect crystal has 3 neighbours at a mean 2.11 Å.", "nearest_atoms_Å": ["F 0.00 0.00 0.00", "Hf 0.93 1.78 0.74", "Hf -1.87 -1.10 0.73", "Zr 0.57 -1.10 -1.95", "O -0.73 -2.31 -0.58"]}, "Bader_charges_and_volumes_in_HSE06": "F -0.83 e and 11.2 Å³; the perfect host's Hf +2.78 e and 9.7 Å³; the perfect host's O -1.38 e and 11.9 Å³; the perfect host's Zr +2.74 e and 9.8 Å³", "elastic_dipole_eV": {"HSE06": [2.4, -0.8, 0.7, 1.5, -0.9, 2.3], "DD-r²SCAN": [2.1, -1.2, 0.4, 1.5, -0.8, 2.3], "r²SCAN": [2.2, -0.9, 0.5, 1.5, -0.9, 2.2]}, "relaxation_volume_Å3": {"HSE06": 0.7, "DD-r²SCAN": 0.4, "r²SCAN": 0.5}, "relaxation_volume_with_the_Fermi_level_at_the_conduction_band_Å3": {"HSE06": 2.5, "DD-r²SCAN": 2.6, "r²SCAN": 2.6}, "slopes_of_the_formation_energy": {"meV_per_%_of_biaxial_strain": {"(0 0 1)": {"HSE06": -12, "DD-r²SCAN": -7, "r²SCAN": -10}}, "meV_per_%_of_strain_under_uniaxial_stress": {"[1 0 0]": {"HSE06": -25, "DD-r²SCAN": -24, "r²SCAN": -23}}}}, {"charge": 0, "net_spin_μB": 1, "structure_in_HSE06": {"point_group_within_0.04_Å": "1", "in_words": "One F has 2 Zr at 2.20 to 2.29 Å, 1 Hf at 2.23 Å, 1 O at 2.47 Å and 1 O at 2.63 Å, and lies on a site of O, which in the perfect crystal has 3 neighbours at a mean 2.10 Å. The largest moments, in μB, are 0.48 on Zr.", "nearest_atoms_Å": ["F 0.00 0.00 0.00", "Zr -0.97 -1.79 0.82", "Hf -0.52 1.07 -1.89", "Zr 1.89 1.04 0.77", "O 0.78 2.28 -0.55", "O -2.56 -0.59 -0.11"]}, "Bader_charges_and_volumes_in_HSE06": "F -0.83 e and 11.2 Å³", "elastic_dipole_eV": {"HSE06": [1.7, 4.3, 6.1, -2.8, 1.2, 0.6], "DD-r²SCAN": [1.9, 4.9, 6.6, -2.9, 1.2, 0.6], "r²SCAN": [1.7, 3.5, 5.8, -2.7, 1.1, 0.5]}, "relaxation_volume_Å3": {"HSE06": 2.9, "DD-r²SCAN": 3.1, "r²SCAN": 2.7}, "slopes_of_the_formation_energy": {"meV_per_%_of_biaxial_strain": {"(0 0 1)": {"HSE06": -25, "DD-r²SCAN": -29, "r²SCAN": -17}}, "meV_per_%_of_strain_under_uniaxial_stress": {"[1 0 0]": {"HSE06": 5, "DD-r²SCAN": 7, "r²SCAN": 4}}}}, {"charge": -1, "net_spin_μB": 0, "structure_in_HSE06": {"point_group_within_0.1_Å": "1", "in_words": "One F has 2 Zr at 2.21 to 2.23 Å, 1 Hf at 2.27 Å, 2 O at 2.43 to 2.47 Å and 1 O at 2.63 Å, and lies on a site of O, which in the perfect crystal has 3 neighbours at a mean 2.10 Å. The host's other largest moves are O by 0.61 Å and Zr by 0.30 Å.", "nearest_atoms_Å": ["F 0.00 0.00 0.00", "Zr -1.18 -1.70 0.78", "Zr 1.83 1.06 0.70", "Hf -0.68 1.03 -1.91", "O -2.36 -0.35 -0.49", "O 0.72 2.28 -0.60", "O 2.55 -0.65 -0.08"]}, "Bader_charges_and_volumes_in_HSE06": "F -0.83 e and 11.1 Å³", "elastic_dipole_eV": {"HSE06": [1.7, 5.6, 12.1, 1.7, 0.6, 2.1], "DD-r²SCAN": [1.1, 5.3, 12.4, 2.6, 1.0, 2.5], "r²SCAN": [1.1, 5.6, 12.3, 1.4, 0.6, 1.9]}, "relaxation_volume_Å3": {"HSE06": 4.7, "DD-r²SCAN": 4.4, "r²SCAN": 4.7}, "relaxation_volume_with_the_Fermi_level_at_the_conduction_band_Å3": {"HSE06": 3.0, "DD-r²SCAN": 2.3, "r²SCAN": 2.6}, "slopes_of_the_formation_energy": {"meV_per_%_of_biaxial_strain": {"(0 0 1)": {"HSE06": -2, "DD-r²SCAN": 12, "r²SCAN": 7}}, "meV_per_%_of_strain_under_uniaxial_stress": {"[1 0 0]": {"HSE06": 19, "DD-r²SCAN": 27, "r²SCAN": 27}}}}], "levels": [{"transition": "(+1/0)", "notes": ["These charges' lowest forms are different centres, on unlike sites. So this level and its shifts hold only if the defect can move from one to the other."], "above_the_valence_band_eV": {"HSE06": 5.27, "DD-r²SCAN": 5.71, "r²SCAN": 4.43}, "growth_of_its_distance_from_the_valence_band_meV_per_GPa": {"HSE06": 14, "DD-r²SCAN": 17, "r²SCAN": 14}, "growth_of_its_distance_from_the_conduction_band_meV_per_GPa": {"HSE06": -3, "DD-r²SCAN": -3, "r²SCAN": -1}}, {"transition": "(0/-1)", "notes": ["In r²SCAN it lies outside the gap."], "above_the_valence_band_eV": {"HSE06": 5.34, "DD-r²SCAN": 5.83, "r²SCAN": 4.52}, "growth_of_its_distance_from_the_valence_band_meV_per_GPa": {"HSE06": 11, "DD-r²SCAN": 8, "r²SCAN": 12}, "growth_of_its_distance_from_the_conduction_band_meV_per_GPa": {"HSE06": 0, "DD-r²SCAN": 5, "r²SCAN": 1}}], "agreement_of_the_methods": "Each of the defect's volumes and slopes has 3 methods. Of the 13 that aren't close to zero, they differ on the sign of 2 (the biaxial slope for the charge -1 on (0 0 1) and the shift of (0/-1) from the conduction band), and their range is a median 30% of the largest size. They agree on the order of the charges' volumes.", "series_in_HSE06": {"hydrostatic_pressure": {"volume_change_%": [-1.5, 0.0, 1.5], "pressure_GPa": [3.38, 0.0, -3.06], "band_gap_eV": [5.668, 5.627, 5.598], "charge_+1": {"change_in_formation_energy_meV": [12, 0, -17], "the_same_at_the_conduction_band_meV": [53, 0, -46], "mean_distance_from_F_to_its_2_nearest_Hf_Å": [2.199, 2.215, 2.23]}, "charge_0": {"change_in_formation_energy_meV": [61, 0, -57], "mean_distance_from_F_to_its_2_nearest_Zr_Å": [2.23, 2.246, 2.262]}, "charge_-1": {"change_in_formation_energy_meV": [92, 0, -103], "mean_distance_from_F_to_its_2_nearest_Zr_Å": [2.196, 2.222, 2.283]}, "(+1/0)_between_different_centres_above_the_valence_band_eV": [5.324, 5.275, 5.235], "(0/-1)_above_the_valence_band_eV": [5.37, 5.339, 5.294]}, "biaxial_strain_on_(0 0 1)": {"strain_%": [-2.0, -1.0, 0.0, 1.0, 2.0], "stress_GPa": [-10.21, -4.89, 0.0, 4.36, 8.01], "volume_change_per_unit_strain": 1.42, "band_gap_eV": [5.648, 5.638, 5.627, 5.625, 5.643], "rise_of_the_valence_top_beyond_its_mean_slope_meV": [0, -1, 0, -4, -19], "charge_+1": {"change_in_formation_energy_meV": [24, 11, 0, -14, -38], "the_same_at_the_conduction_band_meV": [45, 22, 0, -16, -22], "mean_distance_from_F_to_its_2_nearest_Hf_Å": [2.171, 2.192, 2.215, 2.238, 2.262]}, "charge_0": {"change_in_formation_energy_meV": [38, 22, 0, -26, -53], "mean_distance_from_F_to_its_2_nearest_Zr_Å": [2.205, 2.225, 2.246, 2.267, 2.289]}, "charge_-1": {"change_in_formation_energy_meV": [-59, -14, 0, -43, -91], "mean_distance_from_F_to_its_2_nearest_Zr_Å": [2.152, 2.186, 2.222, 2.294, 2.325]}, "(+1/0)_between_different_centres_above_the_valence_band_eV": [5.288, 5.286, 5.275, 5.263, 5.26], "(0/-1)_above_the_valence_band_eV": [5.242, 5.303, 5.339, 5.322, 5.301], "notes": ["At -2%, the two levels of the charge 0 are in reverse order, so these forms give it no stable range there, though another of its centres might."]}, "uniaxial_stress_along_[1 0 0]": {"strain_%": [-1.0, 0.0, 1.0], "stress_GPa": [-3.24, 0.0, 2.98], "volume_change_per_unit_strain": 0.55, "band_gap_eV": [5.607, 5.627, 5.648], "charge_+1": {"change_in_formation_energy_meV": [26, 0, -25], "the_same_at_the_conduction_band_meV": [6, 0, -3], "mean_distance_from_F_to_its_2_nearest_Hf_Å": [2.207, 2.215, 2.222]}, "charge_0": {"change_in_formation_energy_meV": [-5, 0, 6], "mean_distance_from_F_to_its_2_nearest_Zr_Å": [2.239, 2.246, 2.253]}, "charge_-1": {"change_in_formation_energy_meV": [-26, 0, 15], "mean_distance_from_F_to_its_2_nearest_Zr_Å": [2.207, 2.222, 2.238]}, "(+1/0)_between_different_centres_above_the_valence_band_eV": [5.244, 5.275, 5.305], "(0/-1)_above_the_valence_band_eV": [5.318, 5.339, 5.348]}}, "run_times": ["HSE06 relaxation and search for lower states of the perfect supercell, in the DFT code (144 atoms): 38 s on one H100.", "HSE06 relaxation and search for lower states, in the DFT code, 4 runs (144 atoms): 43 to 58 s each on one H200.", "HSE06 relaxations and searches for lower states under strain of the perfect supercell, in the DFT code, 2 runs (144 atoms): 71 to 140 s each on one H200.", "HSE06 relaxations and searches for lower states under strain of the perfect supercell, in the DFT code (144 atoms): 72 s on one H100.", "HSE06 relaxations and searches for lower states under strain, in the DFT code, 3 runs (144 atoms): 244 to 346 s each on one H200.", "DD-r²SCAN relaxation and search for lower states of the perfect supercell, in the DFT code (144 atoms): 51 s on one H100.", "DD-r²SCAN relaxation and search for lower states, in the DFT code, 3 runs (144 atoms): 53 to 73 s each on one H200.", "r²SCAN relaxation and search for lower states of the perfect supercell, in the DFT code (144 atoms): 185 s on 8 vCPUs (AMD EPYC).", "r²SCAN relaxation and search for lower states, in the DFT code, 3 runs (144 atoms): 225 to 392 s each on 8 vCPUs (AMD EPYC)."]}